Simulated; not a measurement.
{"material": "R3m GeTe(11-20) on Pbcn MgTe₂O₅(001)", "family": "junctions of semiconductors and insulators", "design": {"substrate": "MgTe2O5", "film": "GeTe", "fit": 1}, "method": "One abrupt interface between two stoichiometric slabs in vacuum, at 0 K, with the film strained to the substrate. Indices are on the axes of each space group's standard setting. Each crystal was relaxed beforehand in r²SCAN+rVV10 in VASP. The learned potential PET-MAD ranked its faces and endings, and with D3 chose the arrangement, and but for magnetic metals and some other magnets set the film's thinning and inner displacements and each slab's far face, which DFT holds as they are. r²SCAN+rVV10 in our DFT code (PAW, 480 eV, dipole correction) relaxed up to 6 Å on each side of the interface, and the same atoms of each slab alone, for up to three pairs of endings. The values are those of the pair with the highest work of separation less the cost of its two cuts, which is the potential's less what the bare slabs gain in DFT. Band edges are those of the unstrained bulk crystals in HSE06, plus any spin–orbit shift, lined up by the atoms' potentials in each slab's middle, and followed to the interface along any field there. The spin–orbit shifts of GeTe are HSE06's own, on that build. They're how far the whole zone's edges move, against the mean potential, when the coupling is turned on. The spin–orbit shifts of MgTe₂O₅ are from r²SCAN in VASP.", "check_against_measurements": {"summary": "The valence offsets were compared with published measurements on 103 pairs, whatever face was measured, and the conduction offsets on 40, many of them derived from measured gaps. They were 0.91 and 0.93 eV off (root mean square). Half of the valence offsets were within 0.38 eV, but 19 missed by over 1 eV, and the worst by 3.9 eV. Sorted afterwards, those with a face that is said to be made neutral by a partly filled plane, or with a warning of a field, did no better than predicting no change, and those with a gap of over 6 eV were about 1.2 eV off. The work and the dipole are unchecked. About a fifth of the library was added after this comparison: most of its magnets, ordered alloys and semimetals, every crystal of over 24 atoms, and those with Pr, Nd or a noble gas.", "properties": {"valence offset": {"bar": "missed, with a mean error in a change of 0.92 eV, against a bar of 0.35 and 1.76 for predicting no change", "least_change_taken_as_resolved": "0.95 eV"}, "conduction offset": {"bar": "missed, with a mean error in a change of 0.70 eV, against a bar of 0.35 and 1.42 for predicting no change", "least_change_taken_as_resolved": "0.95 eV"}}}, "known_limit": "Our DFT code often warns that a k-mesh, which is shifted off Γ, lacks the crystal's symmetry. For 107 bulk crystals with that warning, the HSE06 gaps were within 0.1 eV of VASP's. Its effect on the slabs is untested.", "warnings": ["Only those faces of MgTe₂O₅ that have small cells were tried, so it may have one of lower energy.", "Nothing tests how far the two crystals would react in time, or whether this interface could be grown. Other faces, endings or oxygen contents can give very different values."], "caution": "Some of these results are doubtful; see the notes after them.", "substrate": {"formula": "MgTe2O5", "space_group": "Pbcn", "lattice_lengths_A": [7.217, 10.587, 5.939], "face": "(001)", "cells_in_the_ending": 1, "outer_planes_before_relaxing": "Te₂O₂, O₂ at 1.1 Å, Mg₂O₂ at 1.5 Å, O₂ at 1.8 Å (the cut goes through a plane of Te₄O₂, and leaves it partly filled, with Te₂O₂)", "on_the_relaxed_bare_face": "each element's outermost atom lies at a depth of 0.0 Å for Te, 0.4 Å for O and 1.5 Å for Mg", "hse06_gap_eV": 3.27, "r2scan_rvv10_gap_without_spin_orbit_coupling_eV": 2.68, "spin_orbit_coupling_included": true, "bare_ionisation_energy_eV": 5.12, "bare_electron_affinity_eV": 1.85}, "film": {"formula": "GeTe", "space_group": "R3m", "lattice_lengths_A": [4.177, 4.177, 10.751], "face": "(11-20)", "cells_in_the_ending": 1, "outer_planes_before_relaxing": "GeTe, GeTe at 2.1 Å", "on_the_relaxed_bare_face": "each element's outermost atom lies at a depth of 0.0 Å for Te and 0.2 Å for Ge", "note": "The lattice lengths are the unstrained crystal's, and the bare levels the strained film's.", "hse06_gap_eV": 0.6, "r2scan_rvv10_gap_without_spin_orbit_coupling_eV": 0.55, "spin_orbit_coupling_included": true, "bare_ionisation_energy_eV": 4.64, "bare_electron_affinity_eV": 4.03}, "fit": "3 cells of GeTe(11-20) on 1 of MgTe₂O₅(001), with [1-100] along [100], in 76.4 Å² and 178 atoms; the film is strained by −0.2% and −1.5% in the plane and +0.5% along its normal", "values": {"valence_offset_eV": 0.65, "conduction_offset_eV": -2.02, "work_of_separation_J_per_m2": 0.24, "shortest_distance_across_A": 3.25, "interface_dipole_eV": 0.16, "alignment": "straddling (type I), with the lower conduction edge in GeTe and the higher valence edge in GeTe"}, "standard_errors": {}, "definitions": {"valence_offset_eV": "The film's valence edge less the substrate's.", "conduction_offset_eV": "The film's conduction edge less the substrate's.", "work_of_separation_J_per_m2": "The energy to part the interface into two relaxed slabs, with the film still strained.", "shortest_distance_across_A": "The shortest distance between an atom of the substrate and one of the film.", "interface_dipole_eV": "How far joining raises the film's levels against the substrate's, from where a common vacuum level puts them."}, "search": ["the learned potential PET-MAD, with D3's dispersion, relaxed 32 placings, and has a work of separation of 0.27 J/m² for this one", "MgTe₂O₅ ends, before relaxing and in one cell of its face, in Te₂O₂, O₂ at 1.1 Å, Mg₂O₂ at 1.5 Å, O₂ at 1.8 Å (the cut goes through a plane of Te₄O₂, and leaves it partly filled, with Te₂O₂)", "GeTe ends, before relaxing and in one cell of its face, in GeTe, GeTe at 2.1 Å"], "other_endings": [], "bonding": "shortest distance across 3.25 Å (Ge–O, the film's atom first); contacts within 1.17 times their covalent radii and 0.7 Å of both atoms' shortest: none", "structure": {"cell_A": [[7.217, 0.0, 0.0], [0.0, 10.587, 0.0], [0.0, 0.0, 57.6]], "symbols": "Te Te O O O O Mg Mg O O O O O O Te Te Te Te O O O O Mg Mg O O O O O O Te Te Te Te O O O O Mg Mg O O O O O O Te Te Te Te O O O O Mg Mg O O O O O O Te Te Te Te O O O O Mg Mg O O O O O O Te Te Te Te O O O O Mg Mg O O O O O O Te Te Te Te O O O O Mg Mg O O O O O O Te Te Ge Te Ge Te Ge Te Ge Te Ge Te Ge Te Ge Te Ge Te Ge Te Ge Te Ge Te Ge Te Ge Te Ge Te Ge Te Ge Te Ge Te Ge Te Ge Te Ge Te Ge Te Ge Te Ge Te Ge Te Ge Te Ge Te Ge Te Ge Te Ge Te Ge Te Ge Te Ge Te Ge Te", "substrate_atoms": 112, "positions_from_the_learned_potential_A": [[4.75, 9.12, 6.8], [6.07, 3.82, 6.8], [6.33, 9.99, 7.14], [4.5, 4.7, 7.15], [4.92, 7.53, 7.79], [5.9, 2.23, 7.79], [0.07, 0.66, 8.34], [3.53, 5.96, 8.34], [0.08, 4.67, 8.02], [3.53, 9.96, 8.02], [1.46, 2.1, 8.55], [2.14, 7.39, 8.56], [2.52, 4.59, 9.38], [1.08, 9.88, 9.39], [0.97, 3.57, 9.57], [2.63, 8.86, 9.57], [6.29, 6.94, 9.66], [4.53, 1.65, 9.66], [4.69, 6.04, 10.0], [6.14, 0.74, 9.99], [5.9, 8.44, 10.73], [4.93, 3.15, 10.73], [0.02, 9.98, 11.15], [3.59, 4.69, 11.15], [0.02, 5.95, 11.12], [3.59, 0.65, 11.12], [2.18, 3.14, 11.54], [1.42, 8.43, 11.54], [1.07, 0.7, 12.32], [2.53, 5.99, 12.32], [2.65, 1.64, 12.58], [0.96, 6.93, 12.58], [4.57, 8.95, 12.65], [6.26, 3.65, 12.65], [6.14, 9.89, 12.91], [4.68, 4.6, 12.91], [4.99, 7.46, 13.71], [5.84, 2.17, 13.71], [0.0, 0.6, 14.1], [3.61, 5.89, 14.1], [0.0, 4.64, 14.1], [3.61, 9.94, 14.1], [1.38, 2.17, 14.5], [2.23, 7.46, 14.5], [2.53, 4.6, 15.29], [1.07, 9.89, 15.29], [0.96, 3.65, 15.55], [2.65, 8.95, 15.55], [6.26, 6.93, 15.62], [4.57, 1.64, 15.62], [4.68, 5.99, 15.88], [6.14, 0.7, 15.88], [5.84, 8.42, 16.68], [4.99, 3.13, 16.68], [0.0, 9.99, 17.07], [3.61, 4.7, 17.07], [0.0, 5.94, 17.07], [3.61, 0.65, 17.07], [2.23, 3.13, 17.47], [1.38, 8.42, 17.47], [1.07, 0.7, 18.26], [2.53, 5.99, 18.26], [2.65, 1.64, 18.52], [0.96, 6.93, 18.52], [4.57, 8.95, 18.59], [6.26, 3.65, 18.59], [6.14, 9.89, 18.85], [4.68, 4.6, 18.85], [4.99, 7.46, 19.65], [5.84, 2.17, 19.65], [0.0, 0.6, 20.04], [3.61, 5.89, 20.04], [0.0, 4.64, 20.04], [3.61, 9.94, 20.04], [1.38, 2.17, 20.44], [2.23, 7.46, 20.44], [2.53, 4.6, 21.23], [1.07, 9.89, 21.23], [0.96, 3.65, 21.49], [2.65, 8.95, 21.49], [6.26, 6.93, 21.56], [4.57, 1.64, 21.56], [4.68, 5.97, 21.79], [6.14, 0.67, 21.79], [5.78, 8.42, 22.61], [5.06, 3.14, 22.6], [7.19, 9.98, 23.0], [3.63, 4.69, 22.98], [7.2, 5.94, 23.01], [3.64, 0.66, 23.04], [2.31, 3.15, 23.42], [1.32, 8.44, 23.41], [1.06, 0.76, 24.13], [2.54, 6.03, 24.11], [2.68, 1.65, 24.49], [0.94, 6.94, 24.48], [4.57, 8.87, 24.6], [6.25, 3.57, 24.55], [6.11, 9.91, 24.74], [4.73, 4.62, 24.72], [5.1, 7.4, 25.6], [5.73, 2.11, 25.57], [7.13, 0.68, 25.79], [3.72, 5.97, 25.76], [7.16, 4.7, 26.1], [3.7, 9.93, 26.17], [1.27, 2.24, 26.37], [2.31, 7.49, 26.28], [2.79, 4.64, 26.9], [0.88, 9.93, 26.88], [1.17, 3.87, 27.31], [2.43, 9.06, 27.33], [0.25, 2.4, 50.53], [4.85, 4.35, 50.8], [6.13, 5.95, 48.92], [1.27, 4.35, 48.7], [0.17, 2.25, 46.44], [4.86, 4.32, 46.52], [6.09, 5.76, 44.47], [1.24, 4.31, 44.47], [0.08, 2.23, 42.37], [4.85, 4.31, 42.38], [6.09, 5.76, 40.27], [1.24, 4.31, 40.28], [0.08, 2.23, 38.17], [4.85, 4.31, 38.18], [6.09, 5.76, 36.08], [1.24, 4.31, 36.08], [0.18, 2.25, 34.1], [4.87, 4.31, 34.03], [6.12, 5.91, 31.66], [1.27, 4.36, 31.8], [0.21, 2.33, 30.07], [4.89, 4.34, 29.74], [5.06, 9.46, 50.53], [2.45, 0.83, 50.8], [3.73, 2.42, 48.92], [6.08, 0.82, 48.7], [4.98, 9.3, 46.44], [2.46, 0.79, 46.52], [3.69, 2.23, 44.47], [6.06, 0.78, 44.47], [4.89, 9.29, 42.37], [2.45, 0.78, 42.38], [3.69, 2.23, 40.27], [6.06, 0.78, 40.28], [4.89, 9.29, 38.17], [2.45, 0.78, 38.18], [3.69, 2.23, 36.08], [6.06, 0.78, 36.08], [4.97, 9.3, 34.08], [2.46, 0.79, 34.01], [3.76, 2.45, 31.69], [6.04, 0.77, 31.89], [5.09, 9.46, 29.96], [2.46, 0.9, 29.83], [2.66, 5.93, 50.53], [0.04, 7.88, 50.8], [1.32, 9.48, 48.92], [3.67, 7.88, 48.7], [2.58, 5.78, 46.44], [0.05, 7.84, 46.52], [1.28, 9.29, 44.47], [3.65, 7.84, 44.47], [2.48, 5.76, 42.37], [0.04, 7.84, 42.38], [1.28, 9.29, 40.27], [3.65, 7.84, 40.28], [2.48, 5.76, 38.17], [0.04, 7.84, 38.18], [1.28, 9.29, 36.08], [3.65, 7.84, 36.08], [2.58, 5.78, 34.1], [0.05, 7.84, 34.02], [1.3, 9.46, 31.66], [3.67, 7.89, 31.78], [2.7, 5.9, 29.93], [0.02, 7.84, 29.78]], "relaxed_positions_A": [[4.75, 9.12, 6.8], [6.07, 3.82, 6.8], [6.33, 9.99, 7.14], [4.5, 4.7, 7.15], [4.92, 7.53, 7.79], [5.9, 2.23, 7.79], [0.07, 0.66, 8.34], [3.53, 5.96, 8.34], [0.08, 4.67, 8.02], [3.53, 9.96, 8.02], [1.46, 2.1, 8.55], [2.14, 7.39, 8.56], [2.52, 4.59, 9.38], [1.08, 9.88, 9.39], [0.97, 3.57, 9.57], [2.63, 8.86, 9.57], [6.29, 6.94, 9.66], [4.53, 1.65, 9.66], [4.69, 6.04, 10.0], [6.14, 0.74, 9.99], [5.9, 8.44, 10.73], [4.93, 3.15, 10.73], [0.02, 9.98, 11.15], [3.59, 4.69, 11.15], [0.02, 5.95, 11.12], [3.59, 0.65, 11.12], [2.18, 3.14, 11.54], [1.42, 8.43, 11.54], [1.07, 0.7, 12.32], [2.53, 5.99, 12.32], [2.65, 1.64, 12.58], [0.96, 6.93, 12.58], [4.57, 8.95, 12.65], [6.26, 3.65, 12.65], [6.14, 9.89, 12.91], [4.68, 4.6, 12.91], [4.99, 7.46, 13.71], [5.84, 2.17, 13.71], [0.0, 0.6, 14.1], [3.61, 5.89, 14.1], [0.0, 4.64, 14.1], [3.61, 9.94, 14.1], [1.38, 2.17, 14.5], [2.23, 7.46, 14.5], [2.53, 4.6, 15.29], [1.07, 9.89, 15.29], [0.96, 3.65, 15.55], [2.65, 8.95, 15.55], [6.26, 6.93, 15.62], [4.57, 1.64, 15.62], [4.68, 5.99, 15.88], [6.14, 0.7, 15.88], [5.84, 8.42, 16.68], [4.99, 3.13, 16.68], [0.0, 9.99, 17.07], [3.61, 4.7, 17.07], [0.0, 5.94, 17.07], [3.61, 0.65, 17.07], [2.23, 3.13, 17.47], [1.38, 8.42, 17.47], [1.07, 0.7, 18.26], [2.53, 5.99, 18.26], [2.65, 1.64, 18.52], [0.96, 6.93, 18.52], [4.57, 8.95, 18.59], [6.26, 3.65, 18.59], [6.14, 9.89, 18.85], [4.68, 4.6, 18.85], [4.99, 7.46, 19.65], [5.84, 2.17, 19.65], [0.0, 0.6, 20.04], [3.61, 5.89, 20.04], [0.0, 4.64, 20.04], [3.61, 9.94, 20.04], [1.38, 2.17, 20.44], [2.23, 7.46, 20.44], [2.53, 4.6, 21.23], [1.07, 9.89, 21.23], [0.96, 3.65, 21.49], [2.65, 8.95, 21.49], [6.26, 6.93, 21.56], [4.57, 1.64, 21.56], [4.69, 5.97, 21.79], [6.13, 0.68, 21.8], [5.78, 8.41, 22.61], [5.05, 3.13, 22.59], [7.19, 9.98, 23.0], [3.63, 4.69, 22.99], [7.2, 5.94, 23.01], [3.64, 0.67, 23.04], [2.31, 3.14, 23.44], [1.32, 8.43, 23.42], [1.07, 0.77, 24.14], [2.53, 6.04, 24.12], [2.68, 1.64, 24.49], [0.93, 6.93, 24.47], [4.58, 8.87, 24.62], [6.25, 3.57, 24.56], [6.12, 9.9, 24.76], [4.72, 4.6, 24.73], [5.09, 7.4, 25.6], [5.75, 2.12, 25.57], [7.14, 0.68, 25.8], [3.7, 5.96, 25.77], [7.15, 4.69, 26.09], [3.72, 9.92, 26.19], [1.27, 2.24, 26.42], [2.32, 7.49, 26.34], [2.76, 4.65, 26.92], [0.91, 9.93, 26.89], [1.14, 3.87, 27.32], [2.45, 9.06, 27.35], [0.23, 2.38, 50.5], [4.83, 4.34, 50.77], [6.11, 5.93, 48.89], [1.24, 4.33, 48.68], [0.15, 2.23, 46.42], [4.84, 4.3, 46.5], [6.07, 5.75, 44.44], [1.22, 4.29, 44.45], [0.05, 2.22, 42.34], [4.83, 4.29, 42.35], [6.07, 5.75, 40.25], [1.22, 4.29, 40.25], [0.05, 2.22, 38.15], [4.83, 4.29, 38.15], [6.07, 5.75, 36.05], [1.22, 4.29, 36.06], [0.17, 2.23, 34.1], [4.85, 4.31, 34.0], [6.13, 5.91, 31.65], [1.28, 4.35, 31.78], [0.22, 2.32, 30.1], [4.89, 4.34, 29.75], [5.04, 9.44, 50.5], [2.42, 0.81, 50.77], [3.7, 2.4, 48.89], [6.05, 0.8, 48.68], [4.96, 9.29, 46.42], [2.43, 0.77, 46.5], [3.66, 2.22, 44.44], [6.03, 0.76, 44.45], [4.86, 9.27, 42.34], [2.42, 0.76, 42.35], [3.66, 2.22, 40.25], [6.03, 0.76, 40.25], [4.86, 9.27, 38.15], [2.42, 0.76, 38.15], [3.66, 2.22, 36.05], [6.03, 0.76, 36.06], [4.97, 9.28, 34.08], [2.44, 0.78, 33.99], [3.76, 2.43, 31.71], [6.05, 0.76, 31.89], [5.1, 9.44, 29.96], [2.47, 0.91, 29.84], [2.63, 5.91, 50.5], [0.02, 7.87, 50.77], [1.3, 9.46, 48.89], [3.65, 7.86, 48.68], [2.55, 5.76, 46.42], [0.03, 7.83, 46.5], [1.26, 9.27, 44.44], [3.63, 7.82, 44.45], [2.46, 5.75, 42.34], [0.02, 7.82, 42.35], [1.26, 9.27, 40.25], [3.63, 7.82, 40.25], [2.46, 5.75, 38.15], [0.02, 7.82, 38.15], [1.26, 9.27, 36.05], [3.63, 7.82, 36.06], [2.57, 5.76, 34.09], [0.04, 7.83, 33.98], [1.3, 9.43, 31.66], [3.68, 7.89, 31.78], [2.74, 5.89, 29.93], [0.02, 7.84, 29.77]], "largest_force_eV_per_A": 0.078}, "notes_on_the_results": {"warnings": ["MgTe₂O₅'s bare levels, and so the dipole, are those of its partly filled plane, and may be far from a real surface's. So may the line-up, where the crystals hardly bond.", "The comparison with measurements had no search of the whole zone, and took every spin–orbit shift from r²SCAN, so it doesn't test how the edges of GeTe are found here."]}, "run_times": ["structure search with the learned potential PET-MAD and D3 (178 atoms): 484 s on 16 vCPUs (AMD EPYC).", "r²SCAN+rVV10 potentials and edges of a bulk crystal in our DFT code, 2 runs (2 to 32 atoms): 8 to 11 s each on 16 vCPUs (AMD EPYC).", "HSE06 band edges of a bulk crystal in our DFT code (32 atoms): 12 s on 60 vCPUs (AMD EPYC).", "HSE06 band edges of a bulk crystal in our DFT code (2 atoms): 11 s on 16 vCPUs (AMD EPYC).", "r²SCAN+rVV10 relaxation of a slab in our DFT code, 3 runs (66 to 178 atoms): 75 to 474 s each on 16 vCPUs (AMD EPYC).", "r²SCAN+rVV10 single point of a slab in our DFT code, 3 runs (66 to 178 atoms): 47 to 318 s each on 16 vCPUs (AMD EPYC, Intel Xeon).", "HSE06 band edges of MgTe₂O₅, at listed points and over the zone, in our DFT code (32 atoms): 25 s on 16 vCPUs (AMD EPYC).", "HSE06 band edges of GeTe, at listed points and over the zone, in our DFT code (2 atoms): 11 s on 16 vCPUs (AMD EPYC).", "HSE06 band edges of GeTe over the zone, without and with spin–orbit coupling, each started from r²SCAN, in our DFT code (2 atoms): 110 s on 16 vCPUs (Intel Xeon)."]}